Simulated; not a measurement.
{"material": "P-4m2 AlInP₂(100) [zincblende (110)] on Pmc2₁ ScAlN₂(110) [wurtzite (10-10)]", "family": "junctions of semiconductors and insulators", "design": {"substrate": "ScAlN2", "film": "AlInP2", "fit": 1}, "method": "One abrupt interface between two stoichiometric slabs in vacuum, at 0 K, with the film strained to the substrate. Indices are on the axes of each space group's standard setting. Each crystal was relaxed beforehand in r²SCAN+rVV10 in VASP. The learned potential PET-MAD ranked its faces and endings, and with D3 chose the arrangement, and but for magnetic metals and some other magnets set the film's thinning and inner displacements and each slab's far face, which DFT holds as they are. r²SCAN+rVV10 in our DFT code (PAW, 480 eV, dipole correction) relaxed up to 6 Å on each side of the interface, and the same atoms of each slab alone, for up to three pairs of endings. The values are those of the pair with the highest work of separation less the cost of its two cuts, which is the potential's less what the bare slabs gain in DFT. Band edges are those of the unstrained bulk crystals in HSE06, plus any spin–orbit shift from r²SCAN in VASP, lined up by the atoms' potentials in each slab's middle, and followed to the interface along any field there.", "check_against_measurements": {"summary": "The valence offsets were compared with published measurements on 103 pairs, whatever face was measured, and the conduction offsets on 40, many of them derived from measured gaps. They were 0.91 and 0.93 eV off (root mean square). Half of the valence offsets were within 0.38 eV, but 19 missed by over 1 eV, and the worst by 3.9 eV. Sorted afterwards, those with a face that is said to be made neutral by a partly filled plane, or with a warning of a field, did no better than predicting no change, and those with a gap of over 6 eV were about 1.2 eV off. The work and the dipole are unchecked. About a fifth of the library was added after this comparison: most of its magnets, ordered alloys and semimetals, every crystal of over 24 atoms, and those with Pr, Nd or a noble gas.", "properties": {"valence offset": {"bar": "missed, with a mean error in a change of 0.92 eV, against a bar of 0.35 and 1.76 for predicting no change", "least_change_taken_as_resolved": "0.95 eV"}, "conduction offset": {"bar": "missed, with a mean error in a change of 0.70 eV, against a bar of 0.35 and 1.42 for predicting no change", "least_change_taken_as_resolved": "0.95 eV"}}}, "warnings": ["Under this face, AlInP₂'s ordered cell has planes with unlike shares of In and Al, where a random alloy's are alike. So its bare levels and the values belong to this ordering and ending, and needn't be the alloy's.", "ScAlN₂ is a small ordered cell, which stands for a crystal whose mixed atoms are usually disordered. Its gap and band edges may differ from a random one's by a few tenths of an eV.", "AlInP₂ is a small ordered cell, which stands for a crystal whose mixed atoms are usually disordered. Its gap and band edges may differ from a random one's by a few tenths of an eV.", "Nothing tests how far the two crystals would react in time, or whether this interface could be grown. Other faces, endings or oxygen contents can give very different values."], "caution": "Some of these results are doubtful; see the notes after them.", "substrate": {"formula": "ScAlN2", "space_group": "Pmc2_1", "lattice_lengths_A": [3.322, 5.916, 4.934], "face": "(110)", "cells_in_the_ending": 1, "outer_planes_before_relaxing": "ScAlN₂, ScAlN₂ at 1.0 Å, ScAlN₂ at 3.0 Å", "on_the_relaxed_bare_face": "each element's outermost atom lies at a depth of 0.0 Å for Sc, 0.1 Å for N and 0.5 Å for Al", "hse06_gap_eV": 4.21, "r2scan_rvv10_gap_without_spin_orbit_coupling_eV": 3.37, "spin_orbit_coupling_included": false, "bare_ionisation_energy_eV": 5.17, "bare_electron_affinity_eV": 0.96}, "film": {"formula": "AlInP2", "space_group": "P-4m2", "lattice_lengths_A": [4.0, 4.0, 5.688], "face": "(100)", "cells_in_the_ending": 1, "outer_planes_before_relaxing": "AlP, InP at 2.0 Å", "on_the_relaxed_bare_face": "each element's outermost atom lies at a depth of 0.0 Å for P, 0.7 Å for Al and 2.2 Å for In", "note": "The lattice lengths are the unstrained crystal's, and the bare levels the strained film's.", "hse06_gap_eV": 2.19, "r2scan_rvv10_gap_without_spin_orbit_coupling_eV": 1.84, "spin_orbit_coupling_included": true, "bare_ionisation_energy_eV": 5.91, "bare_electron_affinity_eV": 3.72}, "fit": "3 cells of AlInP₂(100) on 2 of ScAlN₂(110), with [011] along [1-10], in 66.9 Å² and 172 atoms; the film is strained by +0.6% and −2.5% in the plane and +0.9% along its normal", "values": {"valence_offset_eV": 1.48, "conduction_offset_eV": -0.54, "work_of_separation_J_per_m2": 1.4, "shortest_distance_across_A": 1.76, "interface_dipole_eV": 2.22, "alignment": "straddling (type I), with the lower conduction edge in AlInP₂ and the higher valence edge in AlInP₂"}, "standard_errors": {}, "definitions": {"valence_offset_eV": "The film's valence edge less the substrate's.", "conduction_offset_eV": "The film's conduction edge less the substrate's.", "work_of_separation_J_per_m2": "The energy to part the interface into two relaxed slabs, with the film still strained.", "shortest_distance_across_A": "The shortest distance between an atom of the substrate and one of the film.", "interface_dipole_eV": "How far joining raises the film's levels against the substrate's, from where a common vacuum level puts them."}, "search": ["the learned potential PET-MAD, with D3's dispersion, relaxed 64 placings of 2 pairs of endings, and has a work of separation of 1.51 J/m² for this one", "ScAlN₂ ends, before relaxing and in one cell of its face, in ScAlN₂, ScAlN₂ at 1.0 Å, ScAlN₂ at 3.0 Å", "AlInP₂ ends, before relaxing and in one cell of its face, in AlP, InP at 2.0 Å", "ScAlN₂'s indices are on its ordered cell's axes, and its (110) is the (10-10) face of its parent wurtzite", "AlInP₂'s indices are on its ordered cell's axes, and its (100) is the (110) face of its parent zincblende"], "other_endings": ["in the same DFT with AlInP₂ ending in InP, AlP at 2.0 Å, which ranks 0.09 J/m² behind: valence offset +1.11 eV, conduction offset −0.91 eV, dipole +1.66 eV and work of separation 1.30 J/m², with a bare ionisation energy of 5.73 eV for AlInP₂ and P–N nearest across (its joined cell's furthest atom, of P, moved 1.11 Å)"], "bonding": "shortest distance across 1.76 Å (P–N, the film's atom first); contacts within 1.17 times their covalent radii and 0.7 Å of both atoms' shortest: P–N 1.5 per nm² at 1.76 Å, Al–N 3.0 per nm² at 1.88–1.93 Å, P–Al 3.0 per nm² at 2.41–2.52 Å, P–Sc 1.5 per nm² at 2.77 Å, Al–Sc 1.5 per nm² at 3.00 Å", "structure": {"cell_A": [[0.0, 6.784, 0.0], [-9.868, 0.0, 0.0], [0.0, 0.0, 51.84]], "symbols": "N Sc Al N N Al Sc N N Sc Al N N Al Sc N N Sc Al N N Al Sc N N Sc Al N N Al Sc N N Sc Al N N Al Sc N N Sc Al N N Al Sc N N Sc Al N N Al Sc N N Sc Al N N Al Sc N N Sc Al N N Al Sc N N Sc Al N N Al Sc N N Sc Al N N Al Sc N N Sc Al N N Al Sc N N Sc Al N N Al Sc N N Sc Al N N Al Sc N In P Al P In P Al P In P Al P In P Al P In P Al P In P Al P In P Al P In P Al P In P Al P In P Al P In P Al P In P Al P In P Al P In P Al P In P Al P", "substrate_atoms": 112, "positions_from_the_learned_potential_A": [[-0.44, 4.73, 6.77], [-2.42, 4.68, 6.61], [-2.27, 1.22, 7.09], [-0.53, 1.12, 6.72], [-3.0, 6.41, 7.54], [-4.9, 6.36, 7.57], [-0.01, 2.88, 7.6], [-2.77, 2.9, 7.7], [-0.33, 6.38, 9.54], [-2.48, 6.29, 9.57], [-2.37, 2.87, 9.62], [-0.5, 2.75, 9.63], [-2.96, 1.3, 10.43], [-4.86, 1.21, 10.5], [-0.01, 4.52, 10.54], [-2.78, 4.48, 10.59], [-0.31, 1.23, 12.4], [-2.47, 1.18, 12.43], [-2.38, 4.5, 12.47], [-0.5, 4.39, 12.53], [-2.96, 2.95, 13.34], [-4.84, 2.85, 13.4], [-0.0, 6.16, 13.44], [-2.77, 6.12, 13.47], [-0.31, 2.85, 15.3], [-2.47, 2.81, 15.32], [-2.38, 6.12, 15.37], [-0.5, 6.02, 15.43], [-2.96, 4.58, 16.24], [-4.84, 4.47, 16.29], [-0.0, 1.0, 16.34], [-2.77, 0.96, 16.36], [-0.31, 4.48, 18.2], [-2.47, 4.44, 18.22], [-2.38, 0.96, 18.27], [-0.5, 0.86, 18.32], [-2.96, 6.2, 19.13], [-4.84, 6.1, 19.19], [-0.0, 2.63, 19.24], [-2.77, 2.59, 19.26], [-0.3, 6.12, 21.1], [-2.47, 6.07, 21.11], [-2.39, 2.61, 21.12], [-0.5, 2.51, 21.23], [-2.96, 1.07, 22.02], [-4.84, 0.93, 22.02], [-9.8, 4.27, 22.08], [-2.85, 4.21, 22.09], [-0.25, 1.0, 24.03], [-2.4, 1.07, 23.97], [-2.39, 4.28, 23.91], [-0.49, 4.15, 24.04], [-3.05, 2.85, 24.93], [-4.87, 2.51, 24.72], [-0.37, 5.89, 25.07], [-2.65, 5.94, 24.78], [-5.37, 4.73, 6.77], [-7.35, 4.68, 6.61], [-7.2, 1.22, 7.09], [-5.46, 1.12, 6.72], [-7.93, 6.41, 7.54], [-9.83, 6.36, 7.57], [-4.94, 2.88, 7.6], [-7.7, 2.9, 7.7], [-5.26, 6.38, 9.54], [-7.41, 6.29, 9.57], [-7.3, 2.87, 9.62], [-5.43, 2.75, 9.63], [-7.9, 1.3, 10.43], [-9.79, 1.21, 10.5], [-4.94, 4.52, 10.54], [-7.71, 4.48, 10.59], [-5.24, 1.23, 12.4], [-7.4, 1.18, 12.43], [-7.31, 4.5, 12.47], [-5.43, 4.39, 12.53], [-7.9, 2.95, 13.34], [-9.78, 2.85, 13.4], [-4.94, 6.16, 13.44], [-7.71, 6.12, 13.47], [-5.24, 2.85, 15.3], [-7.4, 2.81, 15.32], [-7.31, 6.12, 15.37], [-5.43, 6.02, 15.43], [-7.9, 4.58, 16.24], [-9.78, 4.47, 16.29], [-4.94, 1.0, 16.34], [-7.71, 0.96, 16.36], [-5.24, 4.48, 18.2], [-7.4, 4.44, 18.22], [-7.31, 0.96, 18.27], [-5.43, 0.86, 18.32], [-7.9, 6.2, 19.13], [-9.78, 6.1, 19.19], [-4.94, 2.63, 19.24], [-7.71, 2.59, 19.26], [-5.26, 6.1, 21.08], [-7.41, 6.07, 21.1], [-7.3, 2.59, 21.16], [-5.43, 2.52, 21.24], [-7.91, 1.05, 22.05], [-9.79, 0.96, 22.05], [-5.01, 4.3, 22.16], [-7.66, 4.2, 22.25], [-5.32, 0.88, 23.88], [-7.51, 0.85, 24.0], [-7.31, 4.17, 24.17], [-5.46, 4.22, 24.29], [-7.85, 2.61, 25.22], [-9.74, 2.65, 24.93], [-4.68, 6.06, 25.11], [-7.96, 5.76, 25.0], [-3.41, 6.7, 44.65], [-4.3, 4.47, 45.23], [-3.68, 3.6, 43.12], [-4.58, 1.43, 43.06], [-3.65, 0.23, 41.01], [-4.41, 4.62, 41.06], [-3.68, 3.63, 39.03], [-4.59, 1.45, 39.03], [-3.66, 0.25, 37.01], [-4.43, 4.64, 37.01], [-3.68, 3.63, 34.99], [-4.59, 1.45, 34.99], [-3.66, 0.25, 32.97], [-4.43, 4.64, 32.97], [-3.73, 3.67, 30.88], [-4.57, 1.46, 30.95], [-3.8, 0.19, 28.93], [-4.33, 4.54, 28.64], [-3.17, 3.13, 26.78], [-4.86, 1.37, 26.94], [-0.12, 2.17, 44.65], [-1.01, 6.73, 45.23], [-0.39, 5.86, 43.12], [-1.29, 3.69, 43.06], [-0.36, 2.5, 41.01], [-1.12, 0.09, 41.06], [-0.39, 5.89, 39.03], [-1.3, 3.71, 39.03], [-0.37, 2.51, 37.01], [-1.14, 0.12, 37.01], [-0.39, 5.89, 34.99], [-1.3, 3.71, 34.99], [-0.37, 2.51, 32.97], [-1.14, 0.12, 32.97], [-0.38, 5.88, 31.03], [-1.36, 3.74, 31.01], [-0.3, 2.45, 29.19], [-1.24, 0.14, 29.09], [-9.76, 5.47, 27.94], [-0.86, 3.56, 27.01], [-6.7, 4.44, 44.65], [-7.59, 2.21, 45.23], [-6.97, 1.34, 43.12], [-7.87, 5.95, 43.06], [-6.94, 4.76, 41.01], [-7.7, 2.35, 41.06], [-6.97, 1.36, 39.03], [-7.88, 5.97, 39.03], [-6.95, 4.77, 37.01], [-7.71, 2.38, 37.01], [-6.97, 1.36, 34.99], [-7.88, 5.97, 34.99], [-6.95, 4.77, 32.97], [-7.71, 2.38, 32.97], [-6.92, 1.35, 31.0], [-7.84, 5.96, 30.85], [-6.87, 4.8, 28.76], [-7.7, 2.42, 29.04], [-7.22, 1.81, 26.84], [-7.93, 6.24, 26.63]], "relaxed_positions_A": [[-0.44, 4.73, 6.77], [-2.42, 4.68, 6.61], [-2.27, 1.22, 7.09], [-0.53, 1.12, 6.72], [-3.0, 6.41, 7.54], [-4.9, 6.36, 7.57], [-0.01, 2.88, 7.6], [-2.77, 2.9, 7.7], [-0.33, 6.38, 9.54], [-2.48, 6.29, 9.57], [-2.37, 2.87, 9.62], [-0.5, 2.75, 9.63], [-2.96, 1.3, 10.43], [-4.86, 1.21, 10.5], [-0.01, 4.52, 10.54], [-2.78, 4.48, 10.59], [-0.31, 1.23, 12.4], [-2.47, 1.18, 12.43], [-2.38, 4.5, 12.47], [-0.5, 4.39, 12.53], [-2.96, 2.95, 13.34], [-4.84, 2.85, 13.4], [-0.0, 6.16, 13.44], [-2.77, 6.12, 13.47], [-0.31, 2.85, 15.3], [-2.47, 2.81, 15.32], [-2.38, 6.12, 15.37], [-0.5, 6.02, 15.43], [-2.96, 4.58, 16.24], [-4.84, 4.47, 16.29], [-0.0, 1.0, 16.34], [-2.77, 0.96, 16.36], [-0.31, 4.48, 18.2], [-2.47, 4.44, 18.22], [-2.38, 0.96, 18.27], [-0.5, 0.86, 18.32], [-2.96, 6.2, 19.13], [-4.84, 6.1, 19.19], [-0.0, 2.63, 19.24], [-2.77, 2.59, 19.26], [-0.31, 6.12, 21.1], [-2.48, 6.08, 21.14], [-2.39, 2.62, 21.14], [-0.51, 2.52, 21.21], [-2.95, 1.08, 22.04], [-4.84, 0.94, 22.04], [-9.82, 4.28, 22.11], [-2.84, 4.21, 22.09], [-0.29, 1.07, 24.02], [-2.43, 1.11, 24.03], [-2.4, 4.31, 23.95], [-0.52, 4.17, 24.05], [-3.07, 2.91, 24.97], [-4.88, 2.54, 24.77], [-0.3, 5.93, 25.06], [-2.69, 5.99, 24.75], [-5.37, 4.73, 6.77], [-7.35, 4.68, 6.61], [-7.2, 1.22, 7.09], [-5.46, 1.12, 6.72], [-7.93, 6.41, 7.54], [-9.83, 6.36, 7.57], [-4.94, 2.88, 7.6], [-7.7, 2.9, 7.7], [-5.26, 6.38, 9.54], [-7.41, 6.29, 9.57], [-7.3, 2.87, 9.62], [-5.43, 2.75, 9.63], [-7.9, 1.3, 10.43], [-9.79, 1.21, 10.5], [-4.94, 4.52, 10.54], [-7.71, 4.48, 10.59], [-5.24, 1.23, 12.4], [-7.4, 1.18, 12.43], [-7.31, 4.5, 12.47], [-5.43, 4.39, 12.53], [-7.9, 2.95, 13.34], [-9.78, 2.85, 13.4], [-4.94, 6.16, 13.44], [-7.71, 6.12, 13.47], [-5.24, 2.85, 15.3], [-7.4, 2.81, 15.32], [-7.31, 6.12, 15.37], [-5.43, 6.02, 15.43], [-7.9, 4.58, 16.24], [-9.78, 4.47, 16.29], [-4.94, 1.0, 16.34], [-7.71, 0.96, 16.36], [-5.24, 4.48, 18.2], [-7.4, 4.44, 18.22], [-7.31, 0.96, 18.27], [-5.43, 0.86, 18.32], [-7.9, 6.2, 19.13], [-9.78, 6.1, 19.19], [-4.94, 2.63, 19.24], [-7.71, 2.59, 19.26], [-5.26, 6.11, 21.08], [-7.42, 6.07, 21.13], [-7.29, 2.59, 21.14], [-5.42, 2.52, 21.22], [-7.92, 1.06, 22.0], [-9.8, 0.98, 22.07], [-4.99, 4.3, 22.17], [-7.67, 4.16, 22.16], [-5.31, 0.93, 23.88], [-7.52, 0.93, 23.98], [-7.31, 4.18, 24.09], [-5.45, 4.23, 24.23], [-7.83, 2.69, 25.21], [-9.73, 2.68, 24.98], [-4.73, 6.09, 25.15], [-8.05, 5.81, 24.59], [-3.27, 6.53, 44.77], [-4.16, 4.31, 45.35], [-3.54, 3.44, 43.23], [-4.45, 1.26, 43.18], [-3.51, 0.07, 41.13], [-4.27, 4.45, 41.17], [-3.55, 3.46, 39.14], [-4.46, 1.28, 39.14], [-3.52, 0.09, 37.12], [-4.29, 4.48, 37.12], [-3.55, 3.46, 35.1], [-4.46, 1.28, 35.1], [-3.52, 0.09, 33.09], [-4.29, 4.48, 33.08], [-3.61, 3.52, 30.95], [-4.42, 1.28, 31.02], [-3.65, 0.02, 28.96], [-4.36, 4.4, 28.73], [-3.12, 3.13, 26.84], [-4.78, 1.36, 26.99], [0.02, 2.01, 44.77], [-0.87, 6.57, 45.35], [-0.25, 5.7, 43.23], [-1.16, 3.52, 43.18], [-0.22, 2.33, 41.13], [-0.98, -0.07, 41.17], [-0.26, 5.72, 39.14], [-1.17, 3.54, 39.14], [-0.24, 2.35, 37.12], [-1.0, -0.04, 37.12], [-0.26, 5.72, 35.1], [-1.17, 3.54, 35.1], [-0.24, 2.35, 33.09], [-1.0, -0.04, 33.08], [-0.25, 5.72, 31.09], [-1.22, 3.56, 31.08], [-0.2, 2.23, 29.22], [-1.05, -0.11, 29.04], [-9.33, 5.33, 27.88], [-0.77, 3.45, 27.08], [-6.56, 4.27, 44.77], [-7.45, 2.04, 45.35], [-6.83, 1.18, 43.23], [-7.73, 5.78, 43.18], [-6.8, 4.59, 41.13], [-7.56, 2.19, 41.17], [-6.84, 1.2, 39.14], [-7.74, 5.81, 39.14], [-6.81, 4.61, 37.12], [-7.58, 2.22, 37.12], [-6.84, 1.2, 35.1], [-7.74, 5.81, 35.1], [-6.81, 4.61, 33.09], [-7.58, 2.22, 33.08], [-6.79, 1.15, 31.1], [-7.72, 5.79, 31.13], [-6.99, 4.58, 29.0], [-7.59, 2.1, 29.09], [-7.2, 1.76, 26.79], [-7.67, 6.14, 26.28]], "largest_force_eV_per_A": 0.034}, "notes_on_the_results": {"warnings": ["The joined cell has rearranged, moving an atom of Al in AlInP₂ by 1.2 Å, and another search could end elsewhere."]}, "run_times": ["structure search with the learned potential PET-MAD and D3 (172 atoms): 508 s on 16 vCPUs (AMD EPYC).", "r²SCAN+rVV10 potentials and edges of a bulk crystal in our DFT code, 2 runs (4 to 8 atoms): 4 to 5 s each on 16 vCPUs (AMD EPYC).", "HSE06 band edges of a bulk crystal in our DFT code, 2 runs (4 to 8 atoms): 5 to 7 s each on 16 vCPUs (AMD EPYC).", "r²SCAN+rVV10 relaxation of a slab in our DFT code, 5 runs (60 to 172 atoms): 31 to 978 s each on 16 vCPUs (Intel Xeon).", "r²SCAN+rVV10 single point of a slab in our DFT code, 5 runs (60 to 172 atoms): 25 to 217 s each on 16 vCPUs (AMD EPYC, Intel Xeon)."]}